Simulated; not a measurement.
{"series": "Adsorption of AlMe3 on bixbyite Y₂O₃(111), beyond DFT", "what_changes": "how the surface is ended", "about": "These values are gathered from the members' own records, and the series may have further members that aren't given here. A pair of members is compared in the methods that have both. The methods disagree on it if two put it in opposite orders, each by more than any stated margin, and it's otherwise too close to tell if one is within that margin. Signs are counted likewise. A percentage is null where the mean size is within the margin. Agreement between methods doesn't show that they're right.", "quantities": [{"quantity": "adsorption energy, in eV", "methods_and_checks": ["Plane-wave PAW DFT, with one adsorbate in a periodic slab's cell. A learned potential proposed the poses, r²SCAN+rVV10 relaxed the best, and the other functionals took its lowest structure, which they relaxed again on metals and left as it was elsewhere, so another form may be lower in them. Each value is for the lowest structure found in which the adsorbate stays whole, counted from the clean slab and the free adsorbate, and is negative for binding. A member that reacted in every start, or in effect in its lowest structure, is missing. Reactions weren't searched for and no barrier was calculated, so a member with no remark on a lower product may be only metastable too. Members can also differ in their cell, as each one's coverage shows, and unlike surfaces in their slab's thickness and in how fully they're ended. The methods beyond DFT are single points on r²SCAN+rVV10's structures. The RPA takes the whole slab and PBEsol's orbitals, and rSE adds renormalised single excitations. A CCSD(T)-corrected value is RPA+rSE's on the slab, or failing that r²SCAN+rVV10's, plus CCSD(T)'s difference from it on a capped cluster."], "members": [{"member": "bare bixbyite Y₂O₃(111)", "note": "0.5 per nm²; Al bonded to the surface's O at 1.80 Å; counted from the monomer, though its vapour can be largely dimers; in r²SCAN+rVV10 its class is unchecked against measurements; in RPA+rSE its class is unchecked against measurements", "RPA+rSE": -2.78, "RPA": -2.66, "r²SCAN+rVV10": -2.93, "rev-vdW-DF2": -2.55, "RPBE-D3": -2.46, "HSE06-D3": -3.09, "ωB97M-V": -2.95}, {"member": "fluorinated bixbyite Y₂O₃(111), with 3.1 bridging F per nm²", "note": "0.5 per nm²; Al bonded to the surface's O at 1.82 Å; counted from the monomer, though its vapour can be largely dimers; in r²SCAN+rVV10 its class is unchecked against measurements; in RPA+rSE its class is unchecked against measurements", "RPA+rSE": -2.43, "RPA": -2.27, "r²SCAN+rVV10": -2.56, "rev-vdW-DF2": -2.16, "RPBE-D3": -2.03, "HSE06-D3": -2.71, "ωB97M-V": -2.57}, {"member": "hydroxylated bixbyite Y₂O₃(111), with 3.1 bridging OH per nm²", "note": "0.5 per nm²; Al bonded to the surface's O at 1.80 Å; counted from the monomer, though its vapour can be largely dimers; in r²SCAN+rVV10 its class is unchecked against measurements; in RPA+rSE its class is unchecked against measurements", "RPA+rSE": -2.64, "RPA": -2.46, "r²SCAN+rVV10": -2.79, "rev-vdW-DF2": -2.38, "RPBE-D3": -2.34, "HSE06-D3": -2.92, "ωB97M-V": -2.79}], "agreement": {"margin": 0.05, "all methods": {"on_each_member's_sign": {"agree": 3, "disagree": 0}, "on_each_pair's_order": {"agree": 3, "disagree": 0}}, "RPA against RPA+rSE": {"on_each_member's_sign": {"agree": 3, "disagree": 0}, "on_each_pair's_order": {"agree": 3, "disagree": 0}, "mean_difference": 0.153, "mean_absolute_difference_as_percent_of_the_mean_size": 5.9, "mean_absolute_difference_in_changes_between_members_as_percent_of_their_mean_size": 17.1}, "r²SCAN+rVV10 against RPA+rSE": {"on_each_member's_sign": {"agree": 3, "disagree": 0}, "on_each_pair's_order": {"agree": 3, "disagree": 0}, "mean_difference": -0.143, "mean_absolute_difference_as_percent_of_the_mean_size": 5.5, "mean_absolute_difference_in_changes_between_members_as_percent_of_their_mean_size": 5.7}, "rev-vdW-DF2 against RPA+rSE": {"on_each_member's_sign": {"agree": 3, "disagree": 0}, "on_each_pair's_order": {"agree": 3, "disagree": 0}, "mean_difference": 0.253, "mean_absolute_difference_as_percent_of_the_mean_size": 9.7, "mean_absolute_difference_in_changes_between_members_as_percent_of_their_mean_size": 11.4}, "RPBE-D3 against RPA+rSE": {"on_each_member's_sign": {"agree": 3, "disagree": 0}, "on_each_pair's_order": {"agree": 3, "disagree": 0}, "mean_difference": 0.34, "mean_absolute_difference_as_percent_of_the_mean_size": 13.0, "mean_absolute_difference_in_changes_between_members_as_percent_of_their_mean_size": 28.6}, "HSE06-D3 against RPA+rSE": {"on_each_member's_sign": {"agree": 3, "disagree": 0}, "on_each_pair's_order": {"agree": 3, "disagree": 0}, "mean_difference": -0.29, "mean_absolute_difference_as_percent_of_the_mean_size": 11.1, "mean_absolute_difference_in_changes_between_members_as_percent_of_their_mean_size": 8.6}, "ωB97M-V against RPA+rSE": {"on_each_member's_sign": {"agree": 3, "disagree": 0}, "on_each_pair's_order": {"agree": 3, "disagree": 0}, "mean_difference": -0.153, "mean_absolute_difference_as_percent_of_the_mean_size": 5.9, "mean_absolute_difference_in_changes_between_members_as_percent_of_their_mean_size": 8.6}}}]}